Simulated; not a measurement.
{"property": "binding of a point defect to a dislocation", "host": "Mo", "host_structure": "bcc", "dislocation": "1/2⟨111⟩ 71° mixed dislocation", "burgers_vector": "1/2⟨111⟩, 2.71 Å long", "line": "⟨111⟩", "glide_plane": "{110}", "defect": "Sn in place of Mo", "series": ["Substitutes for Mo, and its vacancy, at the 1/2⟨111⟩ 71° mixed dislocation in Mo, by defect", "Sn in place of Mo at the dislocations of Mo, by dislocation", "Substitutional Sn at the 1/2⟨111⟩ 71° mixed dislocation in bcc elements, by host"], "definition": "The defect's energy in the perfect crystal less that at its best place found at the core, each over the same cell without it, so that a positive value means attraction. The defect is defined by the atoms added and removed, and may take any shape.", "cell": "A periodic cell of 609 atoms, 8.1 Å long along the line, has two straight dislocations of opposite sign. Each lies 22 Å from the nearest other, and the cell was strained to cancel its mean normal stresses across the line, which leaves shear stresses of up to 0.6 GPa. One dislocation takes the defect.", "method": "Plane-wave PAW DFT in our DFT code, at 0 K, with no vibrations or spin–orbit coupling. Every run has a cutoff of 330 eV (the middle of its fade, and below the program's default for many elements) and Gaussian smearing of 0.25 eV. PBEsol relaxed the structures, at its own lattice. The values in r²SCAN and RPBE are single points on those, scaled to each one's own volume. Each supercell's energy follows our DFT code's search for lower electronic states, magnetic ones included. The reference is a perfect supercell of 216 atoms with the same length along the line. Forces are under 0.02 eV/Å, with the atoms over 11 Å across the line from the defect held, on a 1×1×2 k-mesh that is shifted by a quarter step. Half-shifted meshes of 2×2×8 and 3×3×8 in the two cells, run from the same moments with no new search, change PBEsol's binding by +0.10 eV, which is added to each method's value. They also decide between places within 0.08 eV.", "search": "At the core the learned potential PET-MAD made 33 relaxations, from unlike sites and from random leaps. DFT relaxed 5 structures: the lowest of those and some sites picked for their strain or bonding. The perfect crystal was searched likewise, with 1 in DFT.", "known_errors": "This kind of calculation narrowly missed its check against measurements. r²SCAN gave 9 of 13 bindings within a factor of 1.5 (median error 18%), while H in Al, N in Fe, O in Ta and Ag in Al were 36 to 70% too weak. Differences between like cases had 13 of 16 signs right, but a median error of 53%, where 50% was allowed. That covers only the hosts Al, Fe, Ni, Cu, Ag, Ta and W. In a test with embedded-atom potentials, this cell bound a vacancy 9% more strongly in W and 9% more strongly in Fe than a cell over twice as wide. In 5 DFT repeats, a line at least half as long again changed the binding by 0.015 eV (3%) on average. In 11 random cases, a search twice as wide and from another seed changed none by over 0.03 eV (3%). On nine bindings in Al, Cu, Mo and W, eight of them in smaller cells, r²SCAN in VASP differed by 0.012 eV (2%) on average, and by at most 0.035 eV (9%). On 27 in Al, Nb and Ta it differed by 0.029 eV (4%) on average, and most for Fe, whose moments differed too: by 0.12 eV (14%) in Ta, and by 0.23 eV in Nb, where our DFT code found no binding. In 58 tests of r²SCAN, PBEsol and RPBE on small cells, these settings gave forces within 0.5% of those at 600 eV with the default cores.", "binding_energy_eV": {"PBEsol": 0.89, "r²SCAN": 0.89, "RPBE": 0.9}, "agreement": "All find attraction. They span 0.01 eV, or 1% of their mean size.", "by_place": {"about": "PBEsol's binding at each unlike place that it relaxed, on the relaxations' mesh, plus the finer meshes' change of the best place's binding. So the other rows can be 0.1 eV off.", "columns": ["x from the core's middle (Å)", "y", "the clean site's volume (% over the crystal's)", "nearest atoms", "binding (eV)"], "rows": [[-1.3, 1.9, 12.4, "13 Mo at 2.75–3.41 Å", 0.89], [-4.1, 2.0, 4.0, "13 Mo at 2.75–3.28 Å", 0.39], [1.2, -0.4, -3.1, "12 Mo at 2.58–3.18 Å", 0.1], [-18.5, 0.2, 0.0, "14 Mo at 2.77–3.13 Å", 0.1, "between the dislocations"], [0.0, -2.8, -4.9, "14 Mo at 2.67–3.07 Å", -0.23]]}, "structures_in_PBEsol": {"about": "Of the main states. Atoms are given in Å from the guest, with z along the line, and at the core y normal to {110}. The crystal's nearest neighbours are 2.71 Å apart. A Löwdin charge depends on its basis, and suits only a comparison of the two places.", "clean_core": {"atoms_unlike_the_crystal's_by_common_neighbour_analysis_in_2.71_ang_of_line": {"other": 4}}, "at_the_core": {"ang_from_the_core's_middle": 2.3, "side": "away from the extra half-plane (stretched)", "clean_site's_Voronoi_volume_percent_over_the_crystal's": 12.4, "nearest_atoms": "13 Mo at 2.75–3.41 Å", "ang_off_its_site": 0.21, "host_atoms_that_moved_over_0.3_bonds": 0, "Lowdin_charge_e": -0.38, "moment_added_to_the_cell_muB": 0.0, "atoms": ["Sn 0.00 0.00 0.00", "Mo 0.16 -2.43 -1.28", "Mo 1.48 2.16 -0.85", "Mo -0.18 0.02 2.77", "Mo -1.43 2.21 0.92", "Mo 0.18 -2.39 1.45", "Mo -0.17 -0.03 -2.80", "Mo -1.38 2.14 -1.81", "Mo 1.40 2.08 1.91", "Mo -2.99 0.08 -1.05", "Mo -2.18 -2.25 0.63", "Mo 3.04 0.01 1.16", "Mo 3.02 0.01 -1.56", "Mo -2.97 0.10 1.67", "Mo 2.48 -2.38 -0.42", "Mo -2.18 -2.25 -2.10"]}, "in_the_perfect_crystal": {"nearest_atoms": "14 Mo at 2.77–3.12 Å", "ang_off_its_site": 0.0, "host_atoms_that_moved_over_0.3_bonds": 0, "Lowdin_charge_e": -0.36, "moment_added_to_the_cell_muB": 0.0, "atoms": ["Sn 0.00 0.00 0.00", "Mo 0.00 0.00 -2.77", "Mo 0.00 0.00 2.77", "Mo -2.62 0.00 -0.93", "Mo 2.62 0.00 0.93", "Mo -1.31 -2.27 0.93", "Mo 1.31 2.27 -0.93", "Mo 1.31 -2.27 -0.93", "Mo -1.31 2.27 0.93", "Mo 1.27 -2.20 1.80", "Mo -1.27 -2.20 -1.80", "Mo -1.27 2.20 -1.80", "Mo 2.55 0.00 -1.80", "Mo 1.27 2.21 1.80", "Mo -2.55 0.00 1.80"]}}, "run_times": ["PBEsol relaxation of the host alone in the dipole's cell, with a search for lower electronic states, in our DFT code (609 atoms): 175 s on one H200.", "a search of a defect's sites and shapes, with the learned potential PET-MAD, 2 runs (216 to 609 atoms): 56 to 147 s each on 16 vCPUs (AMD EPYC, Intel Xeon).", "PBEsol relaxation of the defect in the dipole's cell, with a search for lower electronic states, in our DFT code, 5 runs (609 atoms): 160 to 182 s each on one H200.", "PBEsol single point of the host alone in the dipole's cell, on a finer mesh, in our DFT code (609 atoms): 94 s on one H100.", "PBEsol single point of the defect in the dipole's cell, on a finer mesh, in our DFT code (609 atoms): 83 s on one H200.", "r²SCAN single point of the defect in the dipole's cell, with a search for lower electronic states, in our DFT code (609 atoms): 261 s on one H200.", "r²SCAN single point of the host alone in the dipole's cell, with a search for lower electronic states, in our DFT code (609 atoms): 256 s on one H100.", "RPBE single point of the defect in the dipole's cell, with a search for lower electronic states, in our DFT code (609 atoms): 150 s on one H200.", "RPBE single point of the host alone in the dipole's cell, with a search for lower electronic states, in our DFT code (609 atoms): 140 s on one H200.", "PBEsol relaxation of the host alone in the perfect supercell, with a search for lower electronic states, in our DFT code (216 atoms): 694 s on 16 vCPUs (AMD EPYC).", "PBEsol relaxation of the defect in the perfect supercell, with a search for lower electronic states, in our DFT code (216 atoms): 737 s on 16 vCPUs (AMD EPYC).", "PBEsol single point of the host alone in the perfect supercell, on a finer mesh, in our DFT code (216 atoms): 24 s on one H100.", "PBEsol single point of the defect in the perfect supercell, on a finer mesh, in our DFT code (216 atoms): 25 s on one H200.", "r²SCAN single point of the defect in the perfect supercell, with a search for lower electronic states, in our DFT code (216 atoms): 1,221 s on 16 vCPUs (AMD EPYC).", "r²SCAN single point of the host alone in the perfect supercell, with a search for lower electronic states, in our DFT code (216 atoms): 1,395 s on 16 vCPUs (AMD EPYC).", "RPBE single point of the defect in the perfect supercell, with a search for lower electronic states, in our DFT code (216 atoms): 630 s on 16 vCPUs (AMD EPYC).", "RPBE single point of the host alone in the perfect supercell, with a search for lower electronic states, in our DFT code (216 atoms): 748 s on 16 vCPUs (AMD EPYC)."]}